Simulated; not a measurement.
{"series": "Paramagnetic pairs with N on a site of O in β-Ga₂O₃, at the charge 0", "what_changes": "its partner (a small v is a vacancy)", "about": "These values are gathered from the members' own records, and the series may have further members that aren't given here. A pair of members is compared in the methods that have both. The methods disagree on it if two put it in opposite orders, each by more than any stated margin, and it's otherwise too close to tell if one is within that margin. Signs are counted likewise. A percentage is null where the mean size is within the margin. Agreement between methods doesn't show that they're right.", "quantities": [{"quantity": "the principal hyperfine coupling of ⁶⁹Ga, for the shell and along the axis where it's largest in HSE06, in MHz", "methods_and_checks": ["These are calculated by DFT in VASP, in HSE06, a dielectric-dependent PBE0, r²SCAN and PBEsol, all at HSE06's static structure, with no spin–orbit coupling. Even in the hybrids, a small isotropic part can be off by tens of per cent or more for that reason, as each record's tests on radicals show. Each cell has one k-point. For the same spin density a coupling goes as 1/S. Against measured couplings, HSE06's median error in size was 7% for nuclei other than transition-metal guests' own, which passed our check, and 39% for those, which missed it: d³ and d⁵ ions were too small, and the d⁷ and d⁸ ions of Co, Ni and Cu too large."], "members": [{"member": "C_O, S = 1/2", "note": "on site 3 of O's 3 kinds (3 Ga at a mean 1.87 Å in the crystal) and site 3 of O's 3 kinds (3 Ga at a mean 1.87 Å in the crystal); never the lowest charge", "HSE06": 479.0, "DD-PBE0": 480.0, "r²SCAN": 462.0, "PBEsol": 462.0}, {"member": "Li_Ga, S = 1/2", "note": "on site 1 of O's 3 kinds (3 Ga at a mean 1.91 Å in the crystal) and site 2 of Ga's 2 kinds (6 O at a mean 2.00 Å in the crystal)", "HSE06": -105.0, "DD-PBE0": -106.0, "r²SCAN": -115.0, "PBEsol": -92.5}, {"member": "S_O, S = 1/2", "note": "on site 1 of O's 3 kinds (3 Ga at a mean 1.91 Å in the crystal) and site 3 of O's 3 kinds (3 Ga at a mean 1.87 Å in the crystal); never the lowest charge", "HSE06": -135.0, "DD-PBE0": -136.0, "r²SCAN": -140.0, "PBEsol": -120.0}, {"member": "v_O, S = 1/2", "note": "on site 1 of O's 3 kinds (3 Ga at a mean 1.91 Å in the crystal) and site 2 of O's 3 kinds (4 Ga at a mean 2.01 Å in the crystal); never the lowest charge", "HSE06": 2750.0, "DD-PBE0": 2770.0, "r²SCAN": 2727.0, "PBEsol": 2312.0}], "agreement": {"margin": 1.0, "all methods": {"on_each_member's_sign": {"agree": 4, "disagree": 0}, "on_each_pair's_order": {"agree": 6, "disagree": 0}}, "DD-PBE0 against HSE06": {"on_each_member's_sign": {"agree": 4, "disagree": 0}, "on_each_pair's_order": {"agree": 6, "disagree": 0}, "mean_difference": 4.75, "mean_absolute_difference_as_percent_of_the_mean_size": 0.7, "mean_absolute_difference_in_changes_between_members_as_percent_of_their_mean_size": 0.7}, "r²SCAN against HSE06": {"on_each_member's_sign": {"agree": 4, "disagree": 0}, "on_each_pair's_order": {"agree": 6, "disagree": 0}, "mean_difference": -13.8, "mean_absolute_difference_as_percent_of_the_mean_size": 1.6, "mean_absolute_difference_in_changes_between_members_as_percent_of_their_mean_size": 0.7}, "PBEsol against HSE06": {"on_each_member's_sign": {"agree": 4, "disagree": 0}, "on_each_pair's_order": {"agree": 6, "disagree": 0}, "mean_difference": -107.0, "mean_absolute_difference_as_percent_of_the_mean_size": 13.9, "mean_absolute_difference_in_changes_between_members_as_percent_of_their_mean_size": 15.0}}}, {"quantity": "the principal hyperfine coupling of ¹⁷O, for the shell and along the axis where it's largest in HSE06, in MHz", "methods_and_checks": ["These are calculated by DFT in VASP, in HSE06, a dielectric-dependent PBE0, r²SCAN and PBEsol, all at HSE06's static structure, with no spin–orbit coupling. Even in the hybrids, a small isotropic part can be off by tens of per cent or more for that reason, as each record's tests on radicals show. Each cell has one k-point. For the same spin density a coupling goes as 1/S. Against measured couplings, HSE06's median error in size was 7% for nuclei other than transition-metal guests' own, which passed our check, and 39% for those, which missed it: d³ and d⁵ ions were too small, and the d⁷ and d⁸ ions of Co, Ni and Cu too large."], "members": [{"member": "C_O, S = 1/2", "note": "on site 3 of O's 3 kinds (3 Ga at a mean 1.87 Å in the crystal) and site 3 of O's 3 kinds (3 Ga at a mean 1.87 Å in the crystal); never the lowest charge", "HSE06": -27.4, "DD-PBE0": -27.5, "r²SCAN": -29.2, "PBEsol": -25.8}, {"member": "Li_Ga, S = 1/2", "note": "on site 1 of O's 3 kinds (3 Ga at a mean 1.91 Å in the crystal) and site 2 of Ga's 2 kinds (6 O at a mean 2.00 Å in the crystal)", "HSE06": -109.0, "DD-PBE0": -109.0, "r²SCAN": -120.0, "PBEsol": -98.1}, {"member": "S_O, S = 1/2", "note": "on site 1 of O's 3 kinds (3 Ga at a mean 1.91 Å in the crystal) and site 3 of O's 3 kinds (3 Ga at a mean 1.87 Å in the crystal); never the lowest charge", "HSE06": -43.0, "DD-PBE0": -42.8, "r²SCAN": -49.0, "PBEsol": -48.7}, {"member": "v_O, S = 1/2", "note": "on site 1 of O's 3 kinds (3 Ga at a mean 1.91 Å in the crystal) and site 2 of O's 3 kinds (4 Ga at a mean 2.01 Å in the crystal); never the lowest charge", "HSE06": -72.0, "DD-PBE0": -72.4, "r²SCAN": -72.9, "PBEsol": -65.7}], "agreement": {"margin": 1.0, "all methods": {"on_each_member's_sign": {"agree": 4, "disagree": 0}, "on_each_pair's_order": {"agree": 6, "disagree": 0}}, "DD-PBE0 against HSE06": {"on_each_member's_sign": {"agree": 4, "disagree": 0}, "on_each_pair's_order": {"agree": 6, "disagree": 0}, "mean_difference": -0.075, "mean_absolute_difference_as_percent_of_the_mean_size": 0.3, "mean_absolute_difference_in_changes_between_members_as_percent_of_their_mean_size": 0.7}, "r²SCAN against HSE06": {"on_each_member's_sign": {"agree": 4, "disagree": 0}, "on_each_pair's_order": {"agree": 6, "disagree": 0}, "mean_difference": -4.93, "mean_absolute_difference_as_percent_of_the_mean_size": 7.8, "mean_absolute_difference_in_changes_between_members_as_percent_of_their_mean_size": 12.6}, "PBEsol against HSE06": {"on_each_member's_sign": {"agree": 4, "disagree": 0}, "on_each_pair's_order": {"agree": 6, "disagree": 0}, "mean_difference": 3.27, "mean_absolute_difference_as_percent_of_the_mean_size": 9.7, "mean_absolute_difference_in_changes_between_members_as_percent_of_their_mean_size": 19.9}}}]}